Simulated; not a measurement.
{"reaction": "Al(C2H5)3 + NH2 → Al(C2H4)(C2H5)2 + NH3", "what": "Abstraction in the gas: NH2 takes H from C.", "about": "One reaction of two uncharged molecules in the gas. The first is a precursor for atomic layer or chemical vapour deposition, a fragment of one or the product of its earlier exchanges, and the other a co-reactant, etchant, by-product or radical that it may meet. Such reactions run where doses overlap, and are only analogues of those on a surface. The reaction was listed by rule, so the same pair may react faster in another way, and its molecules may never have been made. Each is taken as a monomer, though some, such as BH3 and many of Al's, dimerise. Formulas show which atoms are joined, and no multiple bonds.", "method": {"program": "PySCF 2.15.1, in Gaussian basis sets with density fitting. Elements beyond Kr have scalar-relativistic core potentials, and lighter ones no relativity.", "search": "The learned potential OrbMol-v2 searched each molecule's shapes, conformers and spins. It sought the path from random guesses with the bonds half made, and by drawing the free molecules together, and followed each saddle down on both sides. Isomers of one complex are taken to interconvert freely.", "structures": "The lowest few forms of each molecule and the lowest path's saddles were relaxed in ωB97X-D3(BJ), in def2-TZVP with def2-SVP on C and H. So were that path's intermediates, and the reactants' complex and the deepest one where the potential binds them by over 34 kJ/mol, in one whole spin. That functional also gave the harmonic vibrations (by finite differences), the dipoles, the Mayer bond orders and the Hirshfeld charges, whose free atoms are spherical, spin-restricted Hartree–Fock ones.", "energies": "Single points on those structures in def2-TZVPD, with no counterpoise correction. ωB97M-V is the main method, and each molecule has the spin that is lowest in it. Open shells are unrestricted, and so is a singlet saddle, pair's complex or molecule with a partly filled d shell, where ωB97X-D3(BJ) finds that lower. Those states were tested for stability only in that functional, from which the others start. The d⁰ molecules of Cr, Ru and Os were tested too, unless a doubt says otherwise, but are taken as open shells only where all four functionals prefer that by 8 kJ/mol or more, since exact exchange favours it. Other singlet molecules are restricted and untested. r²SCAN has no exact exchange, and usually puts barriers too low. Spin–orbit coupling is left out, but for the levels of free O, OH and halogen atoms, which are from separate first-order PBE0 runs in our DFT code.", "CCSD(T)": "On restricted Hartree–Fock orbitals with a frozen core, in def2-TZVPP, plus MP2's change on going to def2-QZVPP. It isn't extrapolated to a complete basis. Transition metals' outer s and p shells, and the d shells of Ga to Br and In to I, are correlated in these valence bases with no counterpoise correction, which overbinds their saddles and complexes (by up to 26 kJ/mol, or 39%, in a few tests in MP2).", "thermal_terms": "Ideal gases at 1 bar, of rigid rotors with unscaled harmonic vibrations, each in one conformer. The entropy of modes under about 100 cm⁻¹ is damped by Grimme's formula. All the methods share these terms.", "rates": "Transition-state theory from the free reactants over each saddle, with Eckart's tunnelling. That is in series with their meeting, as hard spheres 5 Å across, and with the products' parting, by detailed balance with such a meeting (or for a single product, with its falling apart at kT/h). They're forward rates, in the limit of high pressure, with any complex in a steady state. An error of 10 kJ/mol changes one eightfold at 300 °C. The shared entropies' error can be tenfold too, and isn't in the spread."}, "known_errors": ["Against measurements on small molecules, ωB97M-V missed three of our five marks. Its reaction enthalpies are off by 7 kJ/mol on average (8%) in 27 cases with no transition metal, which passed, and by 20 (24%) in 14 with one, which missed. Its 16 rates of abstraction are off threefold on average, which passed. Its 12 other rates are off twentyfold, and their changes between like cases by 106%, which missed. The worst are its only two of transition metals: Ti(NMe2)4 with NH3 is ten million times too slow, for no known reason, and Fe(CO)4 with H2, which changes spin, 20,000 times too fast. Its 20 activation energies are off by 7 kJ/mol (42%), which missed. In that order CCSD(T), which lacks that Ti case, is off by 6%, 16%, elevenfold, eightfold and 21%. Four more cases have no calculated rate. Nearly all the rates are of silanes and germanes, and none is of Mo, W, Ru, Rh or Ir, nor of an exchange between centres, a silylation, an addition to an oxo or a transfer of O.", "In 47 random cases with a rate, most of them small, a separate search from other random starts gave one over ten times higher in 1 (2%), by 300,000 times, and over ten times lower in 2.", "DFT refines only the potential's lowest saddle for a stage, unless that fails. "], "molecules": {"Al(C2H5)3": {"spin": "singlet", "reacting_bonds": ["C–H 1.10 Å, order 0.96"], "charges_e": ["Al +0.57", "C -0.12"], "dipole_D": 0.0, "symmetry_number": 3}, "NH2": {"spin": "doublet", "dipole_D": 1.95, "symmetry_number": 2}, "Al(C2H4)(C2H5)2": {"spin": "doublet", "charges_e": ["Al +0.48"], "dipole_D": 0.46, "symmetry_number": 2}, "NH3": {"spin": "singlet", "reacting_bonds": ["N–H 1.01 Å, order 1.00"], "charges_e": ["N -0.33"], "dipole_D": 1.7, "symmetry_number": 3}}, "reaction_enthalpy_at_298_K_kJ_mol": {"ωB97M-V": -87.4, "PW6B95-D3(BJ)": -96.1, "PBE0-D3(BJ)": -90.8, "r²SCAN-D4": -90.3, "CCSD(T)": -84.4, "range": "11.7 kJ/mol, 13% of their mean size", "signs": "agree"}, "of_which_zero_point_kJ_mol": 8.1, "reaction_entropy_at_298_K_J_mol_K": -7.2, "ωB97M-V_reaction_free_energy_at_1_bar_kJ_mol": {"100 °C": -85.2, "200 °C": -85.4, "300 °C": -85.8, "400 °C": -86.2}, "paths": [{"whole_spin": "doublet", "tries": 224, "path": "The lowest found. A lower one may exist.", "stages": [{"saddle_between": "the reactants' complex and the products' complex, by descents on the potential, whose saddle is like this one", "imaginary_mode_cm-1": "1096i", "enthalpy_over_the_free_reactants_at_298_K_kJ_mol": {"ωB97M-V": -94.5, "PW6B95-D3(BJ)": -107.3, "PBE0-D3(BJ)": -111.8, "r²SCAN-D4": -120.1, "range": "25.6 kJ/mol, 24% of their mean size", "signs": "agree"}, "of_which_zero_point_kJ_mol": 4.4, "entropy_at_298_K_J_mol_K": -163.4, "parting": ["C–H 1.31 Å, order 0.61"], "forming": ["N–H 1.45 Å, order 0.31"], "other_bonds_between_the_two": ["Al–N 1.92 Å, order 0.79"], "charge_on_the_first_reactants_atoms_e": 0.07, "spin_on_them": 0.88, "structure_Å": "Al 0.00 0.00 0.00; C 1.70 0.03 1.00; H 2.52 -0.29 0.33; H 1.93 1.08 1.26; C 1.69 -0.82 2.27; H 2.65 -0.79 2.82; H 1.49 -1.89 2.05; H 0.91 -0.50 2.98; C -0.31 0.90 -1.72; H 0.37 0.48 -2.48; H -0.02 1.97 -1.63; C -1.76 0.81 -2.22; H -2.47 1.29 -1.52; H -1.92 1.29 -3.20; H -2.09 -0.24 -2.32; C -0.37 -2.17 -0.40; H -0.66 -2.13 -1.46; H 0.66 -2.51 -0.22; C -1.38 -2.42 0.60; H -1.07 -3.00 1.48; H -1.63 -1.24 1.10; H -2.38 -2.70 0.22; N -1.47 0.20 1.22; H -2.31 0.67 0.91; H -1.28 0.50 2.17"}], "lowest_complexes_found": [{"what": "the reactants' complex", "enthalpy_over_the_free_reactants_at_298_K_kJ_mol": {"ωB97M-V": -165.6, "PW6B95-D3(BJ)": -172.0, "PBE0-D3(BJ)": -167.1, "r²SCAN-D4": -177.5, "range": "11.9 kJ/mol, 7% of their mean size", "signs": "agree"}, "entropy_at_298_K_J_mol_K": -130.6, "parting": ["C–H 1.10 Å, order 0.96"], "forming": ["N–H 3.12 Å, order 0.00"], "other_bonds_between_the_two": ["Al–N 1.79 Å, order 1.16"], "charge_on_the_first_reactants_atoms_e": 0.22, "spin_on_them": 0.95}, {"what": "the products' complex", "enthalpy_over_the_free_reactants_at_298_K_kJ_mol": {"ωB97M-V": -157.9, "PW6B95-D3(BJ)": -160.1, "PBE0-D3(BJ)": -162.3, "r²SCAN-D4": -164.6, "range": "6.7 kJ/mol, 4% of their mean size", "signs": "agree"}, "entropy_at_298_K_J_mol_K": -142.4, "parting": ["C–H 2.49 Å, order 0.08"], "forming": ["N–H 1.02 Å, order 0.93"], "other_bonds_between_the_two": ["Al–N 2.06 Å, order 0.53"], "charge_on_the_first_reactants_atoms_e": -0.14, "spin_on_them": 0.98}]}], "rates": {"°C": [100, 200, 300, 400], "log10_rate_constant_cm3_per_molecule_and_s": {"ωB97M-V": [-9.2, -9.2, -9.1, -9.1], "PW6B95-D3(BJ)": [-9.2, -9.2, -9.1, -9.1], "PBE0-D3(BJ)": [-9.2, -9.2, -9.1, -9.1], "r²SCAN-D4": [-9.2, -9.2, -9.1, -9.1], "range": [0.0, 0.0, 0.0, 0.0]}, "ωB97M-V_log10_chance_per_collision": [0.0, 0.0, 0.0, 0.0], "ωB97M-V_limited_at_300_°C_by": "the reactants' meeting, so this is only a ceiling, and the need to line up can make the real rate far lower", "ωB97M-V_tunnelling_factor_at_the_highest_saddle": [1.0, 1.0, 1.0, 1.0]}, "doubts": ["Some of these results are doubtful; see the notes after them."], "notes_on_the_results": {"doubts": ["Its highest saddle lies below the free reactants in electronic energy, where transition-state theory overstates the rate. No barrier was sought on the way into the complex before it."]}, "run_times": ["search over shapes, conformers and spins, with the learned potential OrbMol-v2, 4 runs (3 to 22 atoms): 9 to 98 s each on 4 vCPUs (AMD EPYC).", "ωB97X-D3(BJ) relaxations and vibrations, and single points in four functionals, in PySCF, 2 runs (21 to 22 atoms): 856 to 1,233 s each on 8 vCPUs (AMD EPYC, Intel Xeon).", "ωB97X-D3(BJ) relaxations and vibrations, and single points in four functionals, in PySCF, 2 runs (3 to 4 atoms): 12 to 16 s each on 4 vCPUs (AMD EPYC).", "search for a reaction's path, with the learned potential OrbMol-v2, 2 runs (25 atoms): 706 to 869 s each on 16 vCPUs (AMD EPYC).", "ωB97X-D3(BJ) saddle search and vibrations, and single points in four functionals, in PySCF (25 atoms): 2,627 s on 8 vCPUs (AMD EPYC).", "ωB97X-D3(BJ) relaxation of a complex, its vibrations, and single points in four functionals, in PySCF, 2 runs (25 atoms): 1,913 to 2,102 s each on 8 vCPUs (AMD EPYC).", "CCSD(T) in a triple-zeta basis, and MP2 in that and a quadruple-zeta one, in PySCF, 2 runs (21 to 22 atoms): 1,993 to 12,294 s each on 32 vCPUs (AMD EPYC).", "CCSD(T) in a triple-zeta basis, and MP2 in that and a quadruple-zeta one, in PySCF, 2 runs (3 to 4 atoms): 8 to 11 s each on 4 vCPUs (AMD EPYC)."]}